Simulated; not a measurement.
{"material": "I-42d ZnSiAs₂(100) on Pna2₁ ZnGeN₂(010)", "family": "junctions of semiconductors and insulators", "design": {"substrate": "ZnGeN2", "film": "ZnSiAs2", "fit": 1}, "method": "One abrupt interface between two stoichiometric slabs in vacuum, at 0 K, with the film strained to the substrate. Indices are on the axes of each space group's standard setting. Each crystal was relaxed beforehand in r²SCAN+rVV10 in VASP. The learned potential PET-MAD ranked its faces and endings, and with D3 chose the arrangement, and but for magnetic metals and some other magnets set the film's thinning and inner displacements and each slab's far face, which DFT holds as they are. r²SCAN+rVV10 in our DFT code (PAW, 480 eV, dipole correction) relaxed up to 6 Å on each side of the interface, and the same atoms of each slab alone, for up to three pairs of endings. The values are those of the pair with the highest work of separation less the cost of its two cuts, which is the potential's less what the bare slabs gain in DFT. Band edges are those of the unstrained bulk crystals in HSE06, plus any spin–orbit shift from r²SCAN in VASP, lined up by the atoms' potentials in each slab's middle, and followed to the interface along any field there.", "check_against_measurements": {"summary": "The valence offsets were compared with published measurements on 103 pairs, whatever face was measured, and the conduction offsets on 40, many of them derived from measured gaps. They were 0.91 and 0.93 eV off (root mean square). Half of the valence offsets were within 0.38 eV, but 19 missed by over 1 eV, and the worst by 3.9 eV. Sorted afterwards, those with a face that is said to be made neutral by a partly filled plane, or with a warning of a field, did no better than predicting no change, and those with a gap of over 6 eV were about 1.2 eV off. The work and the dipole are unchecked. About a fifth of the library was added after this comparison: most of its magnets, ordered alloys and semimetals, every crystal of over 24 atoms, and those with Pr, Nd or a noble gas.", "properties": {"valence offset": {"bar": "missed, with a mean error in a change of 0.92 eV, against a bar of 0.35 and 1.76 for predicting no change", "least_change_taken_as_resolved": "0.95 eV"}, "conduction offset": {"bar": "missed, with a mean error in a change of 0.70 eV, against a bar of 0.35 and 1.42 for predicting no change", "least_change_taken_as_resolved": "0.95 eV"}}}, "warnings": ["Nothing tests how far the two crystals would react in time, or whether this interface could be grown. Other faces, endings or oxygen contents can give very different values."], "caution": "Some of these results are doubtful; see the notes after them.", "substrate": {"formula": "ZnGeN2", "space_group": "Pna2_1", "lattice_lengths_A": [5.439, 6.42, 5.182], "face": "(010)", "cells_in_the_ending": 1, "outer_planes_before_relaxing": "ZnGeN₂, ZnGeN₂ at 1.7 Å", "on_the_relaxed_bare_face": "each element's outermost atom lies at a depth of 0.0 Å for N, 0.3 Å for Zn and 0.4 Å for Ge", "hse06_gap_eV": 3.26, "r2scan_rvv10_gap_without_spin_orbit_coupling_eV": 2.27, "spin_orbit_coupling_included": true, "bare_ionisation_energy_eV": 6.92, "bare_electron_affinity_eV": 3.66}, "film": {"formula": "ZnSiAs2", "space_group": "I-42d", "lattice_lengths_A": [5.592, 5.592, 10.902], "face": "(100)", "cells_in_the_ending": 1, "outer_planes_before_relaxing": "As₂, Zn₂Si₂ at 1.4 Å, As₄ at 2.8 Å (the cut goes through a plane of As₄, and leaves it partly filled, with As₂)", "on_the_relaxed_bare_face": "each element's outermost atom lies at a depth of 0.0 Å for As, 1.5 Å for Si and 1.7 Å for Zn", "note": "The lattice lengths are the unstrained crystal's, and the bare levels the strained film's.", "hse06_gap_eV": 1.69, "r2scan_rvv10_gap_without_spin_orbit_coupling_eV": 1.37, "spin_orbit_coupling_included": true, "bare_ionisation_energy_eV": 5.2, "bare_electron_affinity_eV": 3.5}, "fit": "1 cell of ZnSiAs₂(100) on 2 of ZnGeN₂(010), with [010] along [100], in 56.4 Å² and 160 atoms; the film is strained by −2.7% and −4.9% in the plane and +3.5% along its normal", "values": {"valence_offset_eV": 2.0, "conduction_offset_eV": 0.43, "work_of_separation_J_per_m2": 1.16, "shortest_distance_across_A": 1.9, "interface_dipole_eV": 0.28, "alignment": "staggered (type II), with the lower conduction edge in ZnGeN₂ and the higher valence edge in ZnSiAs₂"}, "standard_errors": {}, "definitions": {"valence_offset_eV": "The film's valence edge less the substrate's.", "conduction_offset_eV": "The film's conduction edge less the substrate's.", "work_of_separation_J_per_m2": "The energy to part the interface into two relaxed slabs, with the film still strained.", "shortest_distance_across_A": "The shortest distance between an atom of the substrate and one of the film.", "interface_dipole_eV": "How far joining raises the film's levels against the substrate's, from where a common vacuum level puts them."}, "search": ["the learned potential PET-MAD, with D3's dispersion, relaxed 64 placings of 2 pairs of endings, and has a work of separation of 1.19 J/m² for this one", "ZnGeN₂ ends, before relaxing and in one cell of its face, in ZnGeN₂, ZnGeN₂ at 1.7 Å", "ZnSiAs₂ ends, before relaxing and in one cell of its face, in As₂, Zn₂Si₂ at 1.4 Å, As₄ at 2.8 Å (the cut goes through a plane of As₄, and leaves it partly filled, with As₂)"], "other_endings": ["in the same DFT with ZnGeN₂ ending in another arrangement of the same planes, which ranks 0.11 J/m² behind: valence offset +1.87 eV, conduction offset +0.30 eV, dipole +0.10 eV and work of separation 1.00 J/m², with a bare ionisation energy of 6.96 eV for ZnGeN₂ and Si–N nearest across (its joined cell's furthest atom, of Si, moved 1.22 Å; less sure, for a rearranged joined cell and the start of a reaction or of mixing)"], "bonding": "shortest distance across 1.90 Å (As–N, the film's atom first); contacts within 1.17 times their covalent radii and 0.7 Å of both atoms' shortest: As–N 3.5 per nm² at 1.90–1.94 Å, Zn–N 3.5 per nm² at 1.98–2.11 Å, As–Ge 1.8 per nm² at 2.53 Å", "structure": {"cell_A": [[0.0, 5.439, 0.0], [-10.364, 0.0, 0.0], [0.0, 0.0, 56.0]], "symbols": "N Zn Ge N N Ge Zn N N Zn Ge N N Ge Zn N N Zn Ge N N Ge Zn N N Zn Ge N N Ge Zn N N Zn Ge N N Ge Zn N N Zn Ge N N Ge Zn N N Zn Ge N N Ge Zn N N Zn Ge N N Ge Zn N N Zn Ge N N Ge Zn N N Zn Ge N N Ge Zn N N Zn Ge N N Ge Zn N N Zn Ge N N Ge Zn N As As Zn Zn Si Si As As As As Zn Zn Si Si As As As As Zn Zn Si Si As As As As Zn Zn Si Si As As As As Zn Zn Si Si As As As As Zn Zn Si Si As As As As Zn Zn Si Si As As As As Zn Zn Si Si As As", "substrate_atoms": 96, "positions_from_the_learned_potential_A": [[-4.48, 3.04, 7.05], [-5.3, 4.74, 7.36], [-2.81, 3.3, 7.45], [-2.02, 4.91, 7.3], [-2.01, 2.18, 8.67], [-2.6, 0.43, 8.77], [-5.19, 2.22, 8.72], [-4.46, 0.35, 8.88], [-1.87, 5.09, 10.3], [-2.6, 3.19, 10.43], [-0.01, 5.02, 10.41], [-4.63, 3.24, 10.48], [-4.62, 0.53, 11.9], [-0.0, 2.3, 12.0], [-2.59, 0.45, 12.01], [-1.86, 2.36, 12.09], [-4.45, 3.08, 13.51], [-5.18, 4.99, 13.6], [-2.59, 3.14, 13.61], [-2.03, 4.91, 13.7], [-2.03, 2.19, 15.11], [-2.59, 0.42, 15.21], [-5.18, 2.27, 15.22], [-4.45, 0.36, 15.3], [-1.86, 5.08, 16.72], [-2.59, 3.17, 16.81], [-0.0, 5.02, 16.82], [-4.62, 3.25, 16.91], [-4.62, 0.53, 18.32], [-0.0, 2.3, 18.42], [-2.59, 0.45, 18.43], [-1.86, 2.36, 18.51], [-4.45, 3.08, 19.93], [-5.17, 4.98, 20.0], [-2.59, 3.13, 20.04], [-2.02, 4.9, 20.13], [-2.04, 2.2, 21.57], [-2.57, 0.42, 21.62], [-5.17, 2.29, 21.65], [-4.43, 0.4, 21.7], [-1.87, 5.09, 23.19], [-2.56, 3.18, 23.37], [-0.0, 4.95, 23.29], [-4.61, 3.3, 23.35], [-4.67, 0.66, 24.7], [-10.26, 2.21, 24.91], [-2.68, 0.71, 24.65], [-1.72, 2.33, 25.1], [-9.66, 3.04, 7.05], [-0.12, 4.74, 7.36], [-7.99, 3.3, 7.45], [-7.2, 4.91, 7.3], [-7.19, 2.18, 8.67], [-7.78, 0.43, 8.77], [-0.0, 2.22, 8.72], [-9.64, 0.35, 8.88], [-7.05, 5.09, 10.3], [-7.78, 3.19, 10.43], [-5.19, 5.02, 10.41], [-9.81, 3.24, 10.48], [-9.8, 0.53, 11.9], [-5.18, 2.3, 12.0], [-7.77, 0.45, 12.01], [-7.04, 2.36, 12.09], [-9.63, 3.08, 13.51], [-10.36, 4.99, 13.6], [-7.77, 3.14, 13.61], [-7.21, 4.91, 13.7], [-7.21, 2.19, 15.11], [-7.77, 0.42, 15.21], [-10.36, 2.27, 15.22], [-9.63, 0.36, 15.3], [-7.04, 5.08, 16.72], [-7.77, 3.17, 16.81], [-5.18, 5.02, 16.82], [-9.8, 3.25, 16.91], [-9.8, 0.53, 18.32], [-5.18, 2.3, 18.42], [-7.77, 0.45, 18.43], [-7.04, 2.36, 18.51], [-9.63, 3.08, 19.93], [-10.36, 4.98, 20.02], [-7.78, 3.14, 19.99], [-7.21, 4.9, 20.09], [-7.2, 2.17, 21.45], [-7.79, 0.42, 21.57], [-0.02, 2.23, 21.62], [-9.64, 0.33, 21.78], [-7.02, 5.06, 23.04], [-7.82, 3.2, 23.03], [-5.17, 5.04, 23.17], [-9.84, 3.18, 23.33], [-9.75, 0.38, 24.86], [-5.27, 2.59, 25.0], [-7.75, 0.47, 24.63], [-7.16, 2.38, 24.65], [-2.33, 3.09, 48.95], [-0.55, 1.25, 48.8], [-7.71, 4.12, 47.13], [-3.86, 2.38, 47.24], [-1.54, 4.8, 47.44], [-9.41, 2.41, 47.29], [-0.45, 3.52, 45.82], [-8.25, 0.78, 46.04], [-3.06, 0.52, 46.03], [-5.65, 3.4, 45.95], [-1.78, 1.97, 44.54], [-9.44, 4.84, 44.45], [-6.89, 1.99, 44.56], [-4.34, 4.74, 44.53], [-5.6, 0.67, 43.16], [-3.02, 3.44, 43.07], [-8.18, 3.34, 43.07], [-0.42, 0.67, 42.99], [-6.88, 4.76, 41.62], [-4.32, 2.03, 41.62], [-1.73, 4.75, 41.63], [-9.48, 2.03, 41.63], [-0.42, 3.39, 40.27], [-8.21, 0.73, 40.18], [-3.0, 0.62, 40.18], [-5.6, 3.39, 40.09], [-1.7, 2.04, 38.73], [-9.5, 4.75, 38.73], [-6.91, 2.03, 38.74], [-4.3, 4.75, 38.74], [-5.6, 0.67, 37.37], [-3.02, 3.44, 37.28], [-8.18, 3.34, 37.28], [-0.42, 0.67, 37.2], [-6.88, 4.76, 35.83], [-4.32, 2.03, 35.83], [-1.73, 4.75, 35.84], [-9.48, 2.03, 35.84], [-0.42, 3.39, 34.48], [-8.21, 0.73, 34.39], [-3.0, 0.62, 34.39], [-5.6, 3.39, 34.3], [-1.7, 2.04, 32.94], [-9.5, 4.75, 32.94], [-6.91, 2.03, 32.95], [-4.3, 4.75, 32.95], [-5.6, 0.66, 31.61], [-2.92, 3.52, 31.49], [-8.27, 3.28, 31.52], [-0.4, 0.72, 31.39], [-6.98, 4.74, 30.2], [-4.18, 1.95, 30.19], [-1.65, 4.85, 29.97], [-9.55, 2.08, 29.95], [-0.44, 3.49, 28.48], [-8.27, 0.6, 28.66], [-2.95, 0.71, 28.53], [-5.58, 3.35, 28.87], [-2.29, 2.66, 26.95], [-9.54, 5.08, 26.79], [-6.67, 1.85, 27.5], [-3.98, 4.3, 27.47], [-5.66, 5.37, 26.19], [-8.16, 3.06, 26.1]], "relaxed_positions_A": [[-4.48, 3.04, 7.05], [-5.3, 4.74, 7.36], [-2.81, 3.3, 7.45], [-2.02, 4.91, 7.3], [-2.01, 2.18, 8.67], [-2.6, 0.43, 8.77], [-5.19, 2.22, 8.72], [-4.46, 0.35, 8.88], [-1.87, 5.09, 10.3], [-2.6, 3.19, 10.43], [-0.01, 5.02, 10.41], [-4.63, 3.24, 10.48], [-4.62, 0.53, 11.9], [-0.0, 2.3, 12.0], [-2.59, 0.45, 12.01], [-1.86, 2.36, 12.09], [-4.45, 3.08, 13.51], [-5.18, 4.99, 13.6], [-2.59, 3.14, 13.61], [-2.03, 4.91, 13.7], [-2.03, 2.19, 15.11], [-2.59, 0.42, 15.21], [-5.18, 2.27, 15.22], [-4.45, 0.36, 15.3], [-1.86, 5.08, 16.72], [-2.59, 3.17, 16.81], [-0.0, 5.02, 16.82], [-4.62, 3.25, 16.91], [-4.62, 0.53, 18.32], [-0.0, 2.3, 18.42], [-2.59, 0.45, 18.43], [-1.86, 2.36, 18.51], [-4.45, 3.08, 19.93], [-5.17, 4.99, 20.02], [-2.59, 3.13, 20.04], [-2.02, 4.9, 20.14], [-2.04, 2.2, 21.57], [-2.57, 0.42, 21.63], [-5.16, 2.3, 21.67], [-4.43, 0.4, 21.71], [-1.87, 5.09, 23.19], [-2.56, 3.19, 23.39], [-0.0, 4.94, 23.3], [-4.6, 3.3, 23.34], [-4.67, 0.66, 24.71], [-10.25, 2.19, 24.91], [-2.67, 0.7, 24.7], [-1.71, 2.34, 25.09], [-9.66, 3.04, 7.05], [-0.12, 4.74, 7.36], [-7.99, 3.3, 7.45], [-7.2, 4.91, 7.3], [-7.19, 2.18, 8.67], [-7.78, 0.43, 8.77], [-0.0, 2.22, 8.72], [-9.64, 0.35, 8.88], [-7.05, 5.09, 10.3], [-7.78, 3.19, 10.43], [-5.19, 5.02, 10.41], [-9.81, 3.24, 10.48], [-9.8, 0.53, 11.9], [-5.18, 2.3, 12.0], [-7.77, 0.45, 12.01], [-7.04, 2.36, 12.09], [-9.63, 3.08, 13.51], [-10.36, 4.99, 13.6], [-7.77, 3.14, 13.61], [-7.21, 4.91, 13.7], [-7.21, 2.19, 15.11], [-7.77, 0.42, 15.21], [-10.36, 2.27, 15.22], [-9.63, 0.36, 15.3], [-7.04, 5.08, 16.72], [-7.77, 3.17, 16.81], [-5.18, 5.02, 16.82], [-9.8, 3.25, 16.91], [-9.8, 0.53, 18.32], [-5.18, 2.3, 18.42], [-7.77, 0.45, 18.43], [-7.04, 2.36, 18.51], [-9.63, 3.08, 19.93], [-10.36, 4.98, 20.03], [-7.78, 3.14, 19.99], [-7.21, 4.9, 20.09], [-7.2, 2.17, 21.45], [-7.79, 0.42, 21.58], [-0.02, 2.23, 21.63], [-9.64, 0.32, 21.78], [-7.02, 5.05, 23.04], [-7.81, 3.19, 23.04], [-5.17, 5.05, 23.18], [-9.83, 3.17, 23.33], [-9.76, 0.36, 24.86], [-5.26, 2.59, 25.01], [-7.76, 0.45, 24.65], [-7.16, 2.35, 24.66], [-2.32, 3.12, 48.98], [-0.54, 1.27, 48.82], [-7.69, 4.15, 47.15], [-3.85, 2.41, 47.26], [-1.53, 4.83, 47.46], [-9.4, 2.44, 47.31], [-0.44, 3.54, 45.84], [-8.23, 0.81, 46.06], [-3.04, 0.54, 46.06], [-5.63, 3.43, 45.97], [-1.77, 2.0, 44.56], [-9.43, 4.86, 44.47], [-6.88, 2.02, 44.58], [-4.33, 4.77, 44.55], [-5.59, 0.7, 43.18], [-3.01, 3.47, 43.09], [-8.17, 3.37, 43.09], [-0.41, 0.7, 43.01], [-6.87, 4.79, 41.64], [-4.31, 2.05, 41.64], [-1.71, 4.78, 41.65], [-9.47, 2.06, 41.65], [-0.41, 3.42, 40.29], [-8.19, 0.75, 40.2], [-2.99, 0.65, 40.2], [-5.59, 3.42, 40.11], [-1.69, 2.07, 38.75], [-9.49, 4.77, 38.75], [-6.89, 2.06, 38.76], [-4.29, 4.78, 38.76], [-5.59, 0.7, 37.4], [-3.01, 3.47, 37.3], [-8.17, 3.37, 37.3], [-0.41, 0.7, 37.22], [-6.87, 4.79, 35.85], [-4.31, 2.05, 35.85], [-1.71, 4.78, 35.86], [-9.47, 2.06, 35.86], [-0.41, 3.42, 34.5], [-8.19, 0.75, 34.41], [-2.99, 0.65, 34.41], [-5.59, 3.42, 34.32], [-1.69, 2.07, 32.96], [-9.49, 4.77, 32.96], [-6.89, 2.06, 32.97], [-4.29, 4.78, 32.97], [-5.6, 0.69, 31.63], [-2.91, 3.56, 31.5], [-8.26, 3.3, 31.54], [-0.39, 0.75, 31.4], [-6.97, 4.77, 30.21], [-4.17, 1.96, 30.22], [-1.65, 4.88, 29.97], [-9.52, 2.11, 29.96], [-0.43, 3.5, 28.49], [-8.25, 0.63, 28.67], [-2.94, 0.74, 28.54], [-5.56, 3.37, 28.89], [-2.28, 2.7, 26.95], [-9.52, 5.07, 26.82], [-6.64, 1.87, 27.52], [-3.96, 4.33, 27.49], [-5.67, 5.35, 26.2], [-8.19, 3.04, 26.11]], "largest_force_eV_per_A": 0.041}, "notes_on_the_results": {"known_limit": "Our DFT code often warns that a k-mesh, which is shifted off Γ, lacks the crystal's symmetry. For 107 bulk crystals with that warning, the HSE06 gaps were within 0.1 eV of VASP's. Its effect on the slabs is untested. ", "warnings": ["ZnSiAs₂'s bare levels, and so the dipole, are those of its partly filled plane, and may be far from a real surface's. So may the line-up, where the crystals hardly bond."]}, "run_times": ["structure search with the learned potential PET-MAD and D3 (160 atoms): 512 s on 16 vCPUs (AMD EPYC).", "r²SCAN+rVV10 potentials and edges of a bulk crystal in our DFT code, 2 runs (8 to 16 atoms): 8 to 10 s each on 16 vCPUs (AMD EPYC).", "HSE06 band edges of a bulk crystal in our DFT code, 2 runs (8 to 16 atoms): 16 to 18 s each on 16 vCPUs (AMD EPYC, Intel Xeon).", "r²SCAN+rVV10 relaxation of a slab in our DFT code, 5 runs (64 to 160 atoms): 83 to 717 s each on 16 vCPUs (Intel Xeon).", "r²SCAN+rVV10 single point of a slab in our DFT code, 5 runs (64 to 160 atoms): 36 to 297 s each on 16 vCPUs (Intel Xeon)."]}